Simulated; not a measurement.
{"film": "amorphous InGaZnO₄", "defect": "one added O", "series": "Added O atoms in amorphous InGaZnO₄, from site to site", "method": "Plane-wave PAW DFT in our DFT code, at the one k-point (¼, ¼, ¼) and at the film's own fixed lattice. r²SCAN found the structures, with the middle of a smooth cutoff at 330 eV in the searches and then at 540 eV. HSE06, DD-PBE0 and HISS are single points at those structures, at 510 eV. DD-PBE0 has 1/ε∞ = 0.276 of exact exchange, by the film's calculated ε∞, and HISS is a double range-separated hybrid. An even number of electrons was relaxed without spin, and then tested for a lower magnetic state in r²SCAN, but in the hybrids only at a peroxide's saddles with a narrow gap. \"HSE06, relaxed\" is no single point, but has each structure converged again in HSE06. At each charge DFT relaxed starting structures about the site. Where a first round of those gave a form of the wanted sort, with an even number of electrons, a learned potential proposed more. The lowest form of that sort was taken, which needn't be the lowest in the cell. Where hops were searched, it then settled, step by step, into any lower minimum that it reaches with its charge kept, either over less than 0.2 eV or, if that minimum is no hop away, by a way no higher than its lowest hop. The film wasn't annealed about it. At −2 the added O is an oxide ion like the rest, and is taken to be the one that is left over when all O are matched to the perfect film's sites by the least movement. At 0 two O are bonded, as a peroxide. The first starts lay within about 3.5 Å of the chosen O, and were followed wherever they relaxed to. The charge −1, which has one hole within 4.2 Å of the added O, was searched from their forms. A single hole counts as trapped if two atoms have at least 0.45 of its spin in r²SCAN, by Hirshfeld's moments. r²SCAN tends to spread a hole, and to distort the film too little about it. It may find none where a hybrid would, and the hybrids' single points may bind one too weakly. That, or a missed form, would make the correlation energy U too low. So a hole was also relaxed in HSE06 directly, with the metals pushed back from one O near the defect, and the spin set there. It began from r²SCAN's lowest minimum, or from the form with no hole, and r²SCAN's starts may include its result. In \"HSE06, relaxed\", levels and comparisons between sites take the lower of the two forms, unless that hole went over 4.2 Å away. Where it's over 0.1 eV the lower, those comparisons leave out the other methods' values that involve this charge, as a film's means always do. They leave out those values in every method where HSE06's hole didn't stay at the defect, and r²SCAN's lies over 0.2 eV above one that spread or went elsewhere. A hop moves the defect by over 1.5 Å, or changes which anions are bonded to each other. It keeps its charge all the way, and in r²SCAN has a barrier back of at least 0.15 eV. Ways on which the charge leaves for a band weren't aimed at, and don't count. An oxide ion often moves by pushing on the next, so any O within 3 Å of it may make that move. But where the spare's own place moves no more than 1.5 Å, it's called a rearrangement, and isn't ranked among the ion's hops. A peroxide's paths were searched without spin, so a lower one on which its two holes part would be missed. A hop's barrier is r²SCAN's highest saddle over the start, with no zero-point energy or correction for images. Where it has several, those within 0.1 eV of that one were tested too, and some lower ones, as where its prefactor is large. So was every saddle at which a peroxide's bond is over 1.6 Å long, or shared with a third O, as the hybrids raise those. Its rate adds the waiting time over any of them that lengthens the wait by a quarter or more in some method. An untested one may still be the slowest. A rate is along that one way, and counts no time in any minimum but the start. A hop's end may fall further. A single hop may be undone, so these aren't the activation energies of diffusion. Climbing-image nudged elastic bands (NEBs) ran towards the likeliest neighbouring minima. A saddle was sought at each hump, and any that converged was relaxed down both sides, until saddles, or NEBs with no hump, joined the two ends, or a few rounds had run. The lowest hops found are given, with each sort of end in turn. Rates are from harmonic transition-state theory with quantum modes and no thermal expansion, times Skodje and Truhlar's tunnelling factor for a parabolic barrier. A prefactor is one saddle's rate divided by exp(−barrier/kT), so it includes the zero-point energy, which the barrier leaves out. Every method's rate has r²SCAN's prefactor, in which any other mode within 15 cm⁻¹ of zero counts as 15. The modes are the whole cell's, at the lower cutoff. Structures and charges are r²SCAN's. A way that was still unjoined after a few rounds of NEBs was dropped, unless those put it under every joined hop, in which case more were run. In, Ga and Zn count as bonded to O, F or N within 2.65, 2.35 and 2.5 Å, and to Cl within 0.35 more. Two anions are bonded within 2.1 Å, or 2.3 with Cl. A metal's count of O leaves out an added O₂. Its bond to O is broken or made if it passes that length by 0.15 Å on both sides.", "film's_making": "The film is modelled by 8 cubic, periodic and stoichiometric cells of 168 atoms, with no surface and no hydrogen of their own. A learned potential cooled each from a melt, at 10 K/ps from 1,900 to 700 K, at no pressure. r²SCAN relaxed the cells to zero pressure, though a cube keeps a shear stress of about 1 GPa, and aged them: it put a vacancy (neutral, and +2) or a proton at each O, or a hydride beside each metal atom, relaxed, undid that and relaxed again, and kept any form that was over 0.04 eV lower with no O–O or metal–metal bond. A wider search can still find lower ones. A sputtered or ALD film isn't made so, and its structure may differ.", "known_errors": "At 14 sites of seven such defects in two compositions, r²SCAN's search was repeated with about twice the starts and paths. Two, of F and Cl in an O's place, found lower starts and hadn't ended. Of the others' 14 lowest barriers, eight stayed within 0.05 eV, and six fell, by 3 to 23%, so a lower hop is often missed. Converged again in cells four times as large, in r²SCAN at the lower cutoff, 13 barriers moved by 0.06 eV (root mean square; 4% of their mean), and one of them by about 20%. Another, which moves 26 atoms, didn't converge there. At the same structures, 94 r²SCAN barriers, none of them O₂'s, differed in VASP by 0.05 eV (root mean square; 4% of their mean), and the oxide ion's by 9%. Against the RPA at the same structures, 131 barriers of F, Cl, N₂ and the oxide ion differed by 8% in r²SCAN, 4% in HSE06, 5% in DD-PBE0 and 14% in HISS (root mean squares, over their mean of 1.3 eV). But 31 of a peroxide were on average 5% under the RPA's in r²SCAN, and 28% over it in HSE06, 33% in DD-PBE0 and 55% in HISS. These defects' prefactors weren't tested, and nor was the harmonic approximation.", "lab_check": "We know of no measured barrier or rate that is surely this defect's, so these values are unchecked.", "cell": {"atoms": "In24 Ga24 Zn24 O96", "side_Å": 12.96, "film's_density_g/cm³": 5.84}, "site": "cell 4, site 162, an O that was chosen at random, apart from its cell's others", "charges": [{"charge": "−2", "start": {"it_is": "an oxide ion", "its_anions": [{"atom": "O", "its_metals_(and_how_many_O_each_has)": "Ga at 1.98 Å (5 O), In at 2.09 Å (5 O), Zn at 2.09 Å (5 O), In at 2.38 Å (6 O)"}]}, "other_charges'_lowest_forms,_with_electrons_at_the_conduction_edge": {"0": {"away_Å": 2.9, "over_this_start,_with_that_move_but_no_barrier_eV": {"r²SCAN": 1.84, "HSE06": 2.2, "DD-PBE0": 3.02, "HISS": 3.07, "HSE06, relaxed": 2.24}}, "−1": {"away_Å": 0.1, "over_this_start,_with_that_move_but_no_barrier_eV": {"r²SCAN": 1.04, "HSE06": 1.53, "DD-PBE0": 1.97, "HISS": 2.06, "HSE06, relaxed": 1.5}}}, "search": "22 relaxations at neighbouring places, 19 NEBs and 13 saddles, some of which may be the same", "hops": [{"hop": "the spare oxide ion moves on", "the_spare's_place_moves,_whichever_O_takes_it,_by_Å": 2.14, "saddles_on_the_way": 1, "film's_change": {"furthest_move": "O by 2.14 Å", "move_over_0.5_Å": "4 O, 4 Zn and 1 In", "bonds_broken": "1 Ga–O and 5 Zn–O", "bonds_made": "1 In–O and 5 Zn–O"}, "saddle": {"its_unstable_mode_moves_most": "O", "moving_O's_metals": "In at 2.00 Å (5 O), In at 2.11 Å (6 O), Zn at 2.43 Å (5 O)", "imaginary_wavenumber_cm⁻¹": 132}, "end": {"it_is": "an oxide ion", "its_anions": [{"atom": "O", "its_metals_(and_how_many_O_each_has)": "Zn at 1.97 Å (5 O), Zn at 2.06 Å (4 O), In at 2.07 Å (6 O), In at 2.26 Å (6 O)"}]}, "end_over_the_start_eV": {"r²SCAN": 1.02, "HSE06": 1.0, "DD-PBE0": 1.0, "HISS": 0.99, "HSE06, relaxed": 1.0}, "barrier's_range_across_methods": {"eV": 0.1, "percent_of_their_mean": 7}, "zero-point_change_eV": -0.02, "rates": {"100 °C": {"prefactor_THz": 21.0, "log10_of_the_rate_per_second": {"r²SCAN": -3.6, "HSE06": -4.1, "DD-PBE0": -4.3, "HISS": -4.9, "HSE06, relaxed": -4.1}}, "250 °C": {"prefactor_THz": 20.0, "log10_of_the_rate_per_second": {"r²SCAN": 1.2, "HSE06": 0.9, "DD-PBE0": 0.8, "HISS": 0.3, "HSE06, relaxed": 0.9}, "range_in_decades": 0.9}, "400 °C": {"prefactor_THz": 20.0, "log10_of_the_rate_per_second": {"r²SCAN": 3.9, "HSE06": 3.7, "DD-PBE0": 3.6, "HISS": 3.2, "HSE06, relaxed": 3.6}, "range_in_decades": 0.7}}}, {"hop": "the spare oxide ion moves on", "the_spare's_place_moves,_whichever_O_takes_it,_by_Å": 3.7, "saddles_on_the_way": 1, "film's_change": {"furthest_move": "O by 2.53 Å", "move_over_0.5_Å": "4 O and 3 Zn", "bonds_broken": "3 In–O, 1 Ga–O and 4 Zn–O", "bonds_made": "1 In–O, 1 Ga–O and 3 Zn–O"}, "saddle": {"its_unstable_mode_moves_most": "O", "moving_O's_metals": "Zn at 1.94 Å (4 O), In at 2.00 Å (4 O), In at 2.20 Å (6 O)", "atoms_within_3.5_Å_of_the_moving_O_xyz": "O 0.00 0.00 0.00; Zn 1.04 1.58 0.45; In 1.21 -1.59 -0.03; In -1.99 -0.50 0.79; O -2.20 1.07 -0.63; Ga -1.28 0.45 -2.17; O -1.84 -1.74 -1.05; O 2.04 0.76 1.89; O -0.03 -3.11 0.64; O 1.86 2.33 -1.10; Zn 1.14 -0.45 2.95; O -0.05 -0.42 -3.31; O -1.96 1.10 2.50; O 1.72 -2.36 -1.88; O 0.20 3.01 1.75", "imaginary_wavenumber_cm⁻¹": 98}, "end": {"it_is": "an oxide ion", "its_anions": [{"atom": "O", "its_metals_(and_how_many_O_each_has)": "Zn at 1.94 Å (4 O), Zn at 1.95 Å (4 O), Zn at 1.98 Å (4 O)"}]}, "end_over_the_start_eV": {"r²SCAN": 1.7, "HSE06": 1.56, "DD-PBE0": 1.55, "HISS": 1.48, "HSE06, relaxed": 1.54}, "barrier_eV": {"r²SCAN": 2.33, "HSE06": 2.23, "DD-PBE0": 2.23, "HISS": 2.19, "HSE06, relaxed": 2.22}, "barrier's_range_across_methods": {"eV": 0.13, "percent_of_their_mean": 6}, "zero-point_change_eV": 0.03, "rates": {"100 °C": {"prefactor_THz": 18.0, "log10_of_the_rate_per_second": {"r²SCAN": -18.2, "HSE06": -16.8, "DD-PBE0": -16.9, "HISS": -16.4, "HSE06, relaxed": -16.7}, "range_in_decades": 1.8}, "250 °C": {"prefactor_THz": 24.0, "log10_of_the_rate_per_second": {"r²SCAN": -9.0, "HSE06": -8.1, "DD-PBE0": -8.1, "HISS": -7.7, "HSE06, relaxed": -8.0}}, "400 °C": {"prefactor_THz": 27.0, "log10_of_the_rate_per_second": {"r²SCAN": -4.0, "HSE06": -3.2, "DD-PBE0": -3.3, "HISS": -3.0, "HSE06, relaxed": -3.2}, "range_in_decades": 1.0}}}], "barriers_of_the_other_hops_that_were_found,_in_r²SCAN_at_the_lower_cutoff_eV": [2.38], "notes": ["In r²SCAN, another charge's lowest form lies under the top of every hop that was found, so it may sooner change its charge. Doing so in place may take more."]}, {"charge": "0", "start": {"it_is": "a peroxide ion", "bonds": ["O–O at 1.476 Å"], "its_anions": [{"atom": "O", "its_metals_(and_how_many_O_each_has)": "Ga at 1.96 Å (4 O), Zn at 2.07 Å (5 O), In at 2.38 Å (6 O)", "Bader_charge_e": -0.72}, {"atom": "O", "its_metals_(and_how_many_O_each_has)": "Ga at 2.05 Å (5 O), Ga at 2.12 Å (5 O), In at 2.38 Å (6 O)", "Bader_charge_e": -0.73}]}, "other_charges'_lowest_forms,_with_electrons_at_the_conduction_edge": {"−1": {"away_Å": 2.9, "over_this_start,_with_that_move_but_no_barrier_eV": {"r²SCAN": -0.8, "HSE06": -0.67, "DD-PBE0": -1.05, "HISS": -1.02, "HSE06, relaxed": -0.74}}, "−2": {"away_Å": 2.9, "over_this_start,_with_that_move_but_no_barrier_eV": {"r²SCAN": -1.84, "HSE06": -2.2, "DD-PBE0": -3.02, "HISS": -3.07, "HSE06, relaxed": -2.24}}}, "search": "36 relaxations at neighbouring places, 11 NEBs and 13 saddles, some of which may be the same", "hops": [{"hop": "the O–O bond passes to another pair of O", "saddles_on_the_way": 1, "film's_change": {"furthest_move": "O by 1.10 Å", "move_over_0.5_Å": "1 O", "bonds_broken": "1 Zn–O", "bonds_made": "1 Zn–O"}, "saddle": {"its_unstable_mode_moves_most": "O", "bonds": ["O–O at 1.957 Å", "O–O at 1.973 Å"], "its_anions": [{"atom": "O", "its_metals_(and_how_many_O_each_has)": "Ga at 2.00 Å (5 O), Ga at 2.10 Å (6 O), In at 2.19 Å (6 O)", "Bader_charge_e": -1.01}, {"atom": "O", "its_metals_(and_how_many_O_each_has)": "Ga at 1.92 Å (4 O), Zn at 2.08 Å (5 O), In at 2.44 Å (6 O)", "Bader_charge_e": -0.72}, {"atom": "O", "its_metals_(and_how_many_O_each_has)": "Ga at 1.99 Å (5 O), Ga at 2.10 Å (5 O), In at 2.26 Å (5 O)", "Bader_charge_e": -1.07}], "moving_O's_metals": "Ga at 1.92 Å (4 O), Zn at 2.08 Å (5 O), In at 2.44 Å (6 O)", "atoms_within_3.5_Å_of_the_moving_O_xyz": "O 0.00 0.00 0.00; Ga -0.93 0.44 -1.62; O -1.47 -0.97 0.84; O 1.54 0.90 -0.84; Zn 1.11 -1.76 -0.13; In 0.31 1.85 1.56; O -2.68 0.48 -1.01; O 2.41 -1.16 1.22; O 0.26 0.23 2.96; O -1.80 1.97 1.42; Ga -2.84 0.48 0.95; O 1.64 -1.51 -2.11; O -0.51 2.05 -2.30; O -0.29 -3.08 -0.69; O -1.07 -0.86 -2.89; Ga 1.18 2.64 -1.73; O 0.76 3.36 0.07; In 3.38 0.57 0.43; In -1.11 -1.54 2.92", "imaginary_wavenumber_cm⁻¹": 307}, "end": {"it_is": "a peroxide ion", "bonds": ["O–O at 1.482 Å"], "its_anions": [{"atom": "O", "its_metals_(and_how_many_O_each_has)": "Ga at 2.06 Å (5 O), Ga at 2.22 Å (6 O), In at 2.24 Å (6 O)", "Bader_charge_e": -0.73}, {"atom": "O", "its_metals_(and_how_many_O_each_has)": "Ga at 1.95 Å (4 O), Zn at 2.10 Å (5 O), In at 2.63 Å (6 O)", "Bader_charge_e": -0.69}]}, "end_over_the_start_eV": {"r²SCAN": 0.2, "HSE06": 0.25, "DD-PBE0": 0.27, "HISS": 0.32, "HSE06, relaxed": 0.26}, "barrier_eV": {"r²SCAN": 0.69, "HSE06": 1.18, "DD-PBE0": 1.27, "HISS": 1.59, "HSE06, relaxed": 1.18}, "barrier's_range_across_methods": {"eV": 0.9, "percent_of_their_mean": 76}, "zero-point_change_eV": -0.05, "rates": {"100 °C": {"prefactor_THz": 60.0, "log10_of_the_rate_per_second": {"r²SCAN": 4.5, "HSE06": -2.1, "DD-PBE0": -3.4, "HISS": -7.7, "HSE06, relaxed": -2.2}, "range_in_decades": 12.1}, "250 °C": {"prefactor_THz": 48.0, "log10_of_the_rate_per_second": {"r²SCAN": 7.0, "HSE06": 2.3, "DD-PBE0": 1.4, "HISS": -1.6, "HSE06, relaxed": 2.3}, "range_in_decades": 8.7}, "400 °C": {"prefactor_THz": 43.0, "log10_of_the_rate_per_second": {"r²SCAN": 8.5, "HSE06": 4.8, "DD-PBE0": 4.1, "HISS": 1.7, "HSE06, relaxed": 4.8}, "range_in_decades": 6.7}}}], "barriers_of_the_other_hops_that_were_found,_in_r²SCAN_at_the_lower_cutoff_eV": [1.68, 1.81, 1.82, 2.24, 2.34, 2.58], "notes": ["In r²SCAN, HSE06, DD-PBE0, HISS and relaxed HSE06, another charge's lowest form lies under the top of every hop that was found, so it may sooner change its charge in a film that has free electrons. Doing so in place may take more."]}], "note_on_the_runs": "A run of rough relaxations has up to four, with the time of all and the steps of the longest.", "run_times": ["rough r²SCAN relaxations of a search, in our DFT code, 15 runs (169 atoms): 306 to 1,368 s each on 4 vCPUs (AMD EPYC, Intel Xeon).", "rough r²SCAN bands, with their saddles and descents, in our DFT code, 30 runs (169 atoms): 259 to 6,601 s each on 4 vCPUs (AMD EPYC, Intel Xeon).", "r²SCAN saddle search and single point, in our DFT code, 3 runs (169 atoms): 285 to 405 s each on 8 vCPUs (AMD EPYC).", "single points in HSE06, DD-PBE0, HISS, with the search for lower states, in our DFT code, 6 runs (169 atoms): 40 to 64 s each on one H100.", "HSE06 saddle search and single point, in our DFT code, 3 runs (169 atoms): 29 to 36 s each on one H100.", "r²SCAN relaxation and single point, in our DFT code, 3 runs (169 atoms): 237 to 629 s each on 8 vCPUs (AMD EPYC, Intel Xeon).", "HSE06 relaxation and single point, in our DFT code, 3 runs (169 atoms): 23 to 26 s each on one H100.", "the whole cell's rough r²SCAN force constants, by finite differences, in our DFT code, 5 runs (169 atoms): 189 to 216 s each on one H100."]}